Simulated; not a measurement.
{"film": "amorphous In–Ga oxide (In:Ga = 3:1)", "defect": "one H in an oxygen vacancy", "series": "Single H atoms in oxygen vacancies in amorphous In–Ga oxide (In:Ga = 3:1), from site to site", "method": "Plane-wave PAW DFT in our DFT code, at the one k-point (¼, ¼, ¼) and at the film's own fixed lattice. r²SCAN found the structures, with the middle of a smooth cutoff at 330 eV in the searches and then at 540 eV. HSE06, DD-PBE0 and HISS are single points at those structures, at 510 eV. DD-PBE0 has 1/ε∞ = 0.255 of exact exchange, by the film's calculated ε∞, and HISS is a double range-separated hybrid. An even number of electrons was relaxed without spin, and then tested for a lower magnetic state in r²SCAN, but in the hybrids only at saddles with a narrow gap. \"HSE06, relaxed\" is no single point, but has each structure converged again in HSE06. At each charge DFT relaxed starting structures about the site, and for a full shell that stayed there a learned potential proposed more. The lowest form at the site was taken, which needn't be the lowest in the cell. Where hops were searched, it then settled, step by step, into any lower minimum that it reaches with its electrons kept, either over less than 0.2 eV or, if that minimum is no hop away, by a way no higher than its lowest hop. Values are for the settled form unless they say otherwise. Only forms with the H on metal were searched, and a hydroxyl beside trapped electrons may lie lower. Further electrons count as the defect's if a metal within 4.2 Å of the H has a good share of them, so their trap may be a new bond beside it. Some starts at −1 moved metals or an O by 1 to 3 Å to make room for one, and how fast such a form arises is unknown. The learned potential followed up only the first round of those starts, and only where that gave a new or lower form. A hop moves an O or H by over 1.5 Å to another site, or changes what an H is bonded to. It keeps any trapped electrons at every minimum and saddle on its way, and in r²SCAN has a barrier back of at least 0.15 eV. Its barrier is r²SCAN's highest saddle over the start, with no zero-point energy or correction for images. Where it has several, those within 0.1 eV of that one were tested too, and some lower ones, as where its prefactor is large. Its rate adds the waiting time over any of them that lengthens the wait by a quarter or more in some method. An untested one may still be the slowest. A rate is along that one way, and counts no time in any minimum but the start. A hop's end may fall further. A single hop may be undone, so these aren't the activation energies of diffusion. Climbing-image nudged elastic bands (NEBs) ran towards the likeliest neighbouring minima. A saddle was sought at each hump, and any that converged was relaxed down both sides, until saddles, or NEBs with no hump, joined the two ends, or a few rounds had run. The lowest hops found are given, with each sort of end in turn. Rates are from harmonic transition-state theory with quantum modes and no thermal expansion, times Skodje and Truhlar's tunnelling factor for a parabolic barrier. A prefactor is one saddle's rate divided by exp(−barrier/kT), so it includes the zero-point energy, which the barrier leaves out. Every method's rate has r²SCAN's prefactor, in which any other mode within 15 cm⁻¹ of zero counts as 15. The modes are the whole cell's, at the lower cutoff. Structures and charges are r²SCAN's. In, Ga and Zn count as bonded to O within 2.65, 2.35 and 2.5 Å, and to H within 2.45, 2.2 and 2.25. A bond to O is broken or made if it passes that by 0.15 Å on both sides. Coordinates are in Å from the O, the vacant site, the H or the middle of two H.", "film's_making": "The film is modelled by 8 cubic, periodic and stoichiometric cells of 180 atoms, with no surface and no hydrogen of their own. A learned potential cooled each from a melt, at 10 K/ps from 1,900 to 700 K, at no pressure. r²SCAN relaxed the cells to zero pressure, though a cube keeps a shear stress of about 1 GPa, and aged them: it put a vacancy (neutral, and +2) or a proton at each O, or a hydride beside each metal atom, relaxed, undid that and relaxed again, and kept any form that was over 0.04 eV lower with no O–O or metal–metal bond. A wider search can still find lower ones. A sputtered or ALD film isn't made so, and its structure may differ.", "known_errors": "At 34 sites r²SCAN's search was repeated with twice the effort and another seed. Of their 50 lowest barriers, 37 stayed within 0.05 eV. The rest moved by a median of 24%, and three several-fold, mostly as the defect began in another form. At the full cutoff and with opposite finite differences, 12 hops' r²SCAN prefactors moved by 0.08 of a decade (root mean square; 20%), but the harmonic approximation itself wasn't tested. Converged again in cells eight times as large, in r²SCAN at the lower cutoff, 61 barriers moved by 0.10 eV (root mean square; 12% of their mean), and most where the defect rearranges the film widely. Nine more had saddles whose filled level lay over r²SCAN's conduction edge or within 0.3 eV of it, and at least four of those ionised. Even with their electrons kept at the defect, the nine fell by 25% on average (17% in HSE06 at those structures), and two by over 75%. At the same structures, 31 r²SCAN barriers differed in VASP by 0.05 eV (root mean square; 6%). Against the RPA at the same structures, 36 barriers of defects with H were on average 12% lower in r²SCAN, and 7 to 8% in HSE06 and DD-PBE0, while HISS's scattered by 12%. For 24 of bare vacancies, the root mean square difference was 5% in HSE06 and DD-PBE0, 10% in r²SCAN and 14% in HISS.", "lab_check": "We found no measured barrier or rate that is known to be this defect's, so these values are unchecked. Models of films' anneals and transistors' drift that were built on like calculations have missed their tests against measurements.", "cell": {"atoms": "In54 Ga18 O108", "side_Å": 13.28, "film's_density_g/cm³": 6.51}, "site": "cell 6, site 129 (In4), an O that was chosen at random, apart from its cell's others", "charges": [{"charge": "+1", "start": {"vacant_O_site_in_the_perfect_film": {"its_metals_(and_how_many_O_each_has)": "In at 2.08 Å (5 O), In at 2.14 Å (6 O), In at 2.28 Å (7 O), In at 2.36 Å (6 O)", "Bader_charge_e": -1.29, "electron's_potential_energy_over_the_mean_at_O_eV": 0.01}, "hydrogen_is": "H on metal", "hydrogen": [{"nearest_O_Å": 2.601, "its_metals": "In at 1.88 Å (4 O), In at 2.07 Å (5 O)", "Bader_charge_e": -0.48}]}, "search": "36 relaxations at neighbouring places, 23 NEBs and 39 saddles", "ionising": "It can give electrons to the conduction band, as it becomes a hydroxyl. In r²SCAN the lowest such way found has its top 1.15 eV over the start. That is only an upper bound, and has no rate, since the band lies well over its true edge at this k-point.", "hops": [{"hop": "from H on metal to a hydroxyl", "saddles_on_the_way": 1, "H_moves_Å": [2.97], "film's_change": {"furthest_move": "In by 0.68 Å", "move_over_0.5_Å": "2 In and 3 O", "bonds_broken": "1 In–O and 1 Ga–O", "bonds_made": "3 In–O"}, "saddle": {"its_unstable_mode_moves_most": "H", "hydrogen": [{"nearest_O_Å": 1.482, "its_metals": "In at 2.08 Å (5 O), In at 2.20 Å (4 O)", "Bader_charge_e": -0.1}], "atoms_within_3.5_Å_of_the_moving_H_xyz": "H 0.00 0.00 0.00; O -0.39 -0.13 1.43; In 1.83 0.68 -0.71; In -0.87 -1.40 -1.46; Ga 0.22 -1.94 1.50; O 1.76 -1.67 0.49; O -2.41 -0.29 -0.63; O 0.44 2.46 -0.38; In -1.66 1.79 -0.81; O -0.82 -2.70 0.26; In -2.57 -0.09 1.68; O 2.54 0.87 1.50; In 0.94 0.62 2.94; O -2.36 1.85 1.12; O 2.69 -0.82 -2.03", "imaginary_wavenumber_cm⁻¹": 1320}, "end": {"hydrogen_is": "a hydroxyl", "hydrogen": [{"nearest_O_Å": 0.971, "next_O_Å": 2.19, "between_those_O_Å": 2.7, "nearest_O's_metals": "Ga at 1.94 Å (4 O), In at 2.21 Å (6 O), In at 2.35 Å (6 O)", "Bader_charge_e": 0.59}], "trapped_electrons": {"of_the_highest_filled_level": "In with 4 O has 16% (and gains 0.52 e), In with 5 O has 15% (and gains 0.49 e)", "closest_of_those_metals": "In–In at 3.12 Å, against 3.60 in the perfect film"}}, "end_over_the_start_eV": {"r²SCAN": 0.06, "HSE06": -0.03, "DD-PBE0": -0.01, "HISS": 0.14, "HSE06, relaxed": -0.04}, "barrier_eV": {"r²SCAN": 1.43, "HSE06": 1.45, "DD-PBE0": 1.47, "HISS": 1.66, "HSE06, relaxed": 1.44}, "barrier's_range_across_methods": {"eV": 0.23, "percent_of_their_mean": 15}, "zero-point_change_eV": -0.04, "rates": {"100 °C": {"prefactor_THz": 81.0, "log10_of_the_rate_per_second": {"r²SCAN": -5.4, "HSE06": -5.7, "DD-PBE0": -6.0, "HISS": -8.5, "HSE06, relaxed": -5.6}, "range_in_decades": 3.1, "H's_rate_over_D's": 3.9}, "250 °C": {"prefactor_THz": 29.0, "log10_of_the_rate_per_second": {"r²SCAN": -0.3, "HSE06": -0.5, "DD-PBE0": -0.7, "HISS": -2.5, "HSE06, relaxed": -0.4}, "range_in_decades": 2.2, "H's_rate_over_D's": 2.1}, "400 °C": {"prefactor_THz": 20.0, "log10_of_the_rate_per_second": {"r²SCAN": 2.6, "HSE06": 2.4, "DD-PBE0": 2.3, "HISS": 0.9, "HSE06, relaxed": 2.5}, "range_in_decades": 1.7, "H's_rate_over_D's": 1.8}}}, {"hop": "from H on metal to a hydroxyl", "saddles_on_the_way": 1, "H_moves_Å": [2.48], "film's_change": {"furthest_move": "In by 0.74 Å", "move_over_0.5_Å": "1 In, 1 O and 1 Ga", "bonds_broken": "2 In–O", "bonds_made": "2 In–O"}, "saddle": {"its_unstable_mode_moves_most": "H", "hydrogen": [{"nearest_O_Å": 1.438, "next_O_Å": 2.6, "between_those_O_Å": 2.94, "nearest_O's_metals": "Ga at 1.92 Å (4 O), In at 2.09 Å (5 O), In at 2.14 Å (6 O)", "its_metals": "In at 1.96 Å (4 O), In at 2.20 Å (4 O)", "Bader_charge_e": -0.05}], "atoms_within_3.5_Å_of_the_moving_H_xyz": "H 0.00 0.00 0.00; O 0.73 -0.96 0.78; In 0.91 1.53 -0.83; In -1.74 -0.76 -1.11; Ga -0.66 -1.53 1.97; O 1.85 -0.18 -1.81; O -1.75 -2.01 0.61; O -1.22 0.18 2.48; In 1.42 -2.28 -0.76; O -0.35 -2.07 -1.96; O 1.66 1.64 1.78; In 2.52 -0.41 1.72; O -0.48 3.14 -0.15; O -3.18 0.42 -0.23", "imaginary_wavenumber_cm⁻¹": 1296}, "end": {"hydrogen_is": "a hydroxyl", "hydrogen": [{"nearest_O_Å": 0.977, "next_O_Å": 2.4, "between_those_O_Å": 2.74, "nearest_O's_metals": "Ga at 2.05 Å (4 O), In at 2.12 Å (5 O), In at 2.21 Å (6 O)", "Bader_charge_e": 0.54}], "trapped_electrons": {"of_the_highest_filled_level": "In with 4 O has 15% (and gains 0.62 e), In with 4 O has 13% (and gains 0.44 e)", "closest_of_those_metals": "In–In at 3.26 Å, against 3.60 in the perfect film"}}, "end_over_the_start_eV": {"r²SCAN": 0.65, "HSE06": 0.55, "DD-PBE0": 0.57, "HISS": 0.74, "HSE06, relaxed": 0.54}, "barrier_eV": {"r²SCAN": 1.49, "HSE06": 1.52, "DD-PBE0": 1.54, "HISS": 1.73, "HSE06, relaxed": 1.49}, "barrier's_range_across_methods": {"eV": 0.24, "percent_of_their_mean": 15}, "zero-point_change_eV": -0.04, "rates": {"100 °C": {"prefactor_THz": 230.0, "log10_of_the_rate_per_second": {"r²SCAN": -5.7, "HSE06": -6.1, "DD-PBE0": -6.4, "HISS": -9.0, "HSE06, relaxed": -5.8}, "range_in_decades": 3.2, "H's_rate_over_D's": 3.6}, "250 °C": {"prefactor_THz": 89.0, "log10_of_the_rate_per_second": {"r²SCAN": -0.4, "HSE06": -0.7, "DD-PBE0": -0.9, "HISS": -2.7, "HSE06, relaxed": -0.4}, "range_in_decades": 2.3, "H's_rate_over_D's": 2.1}, "400 °C": {"prefactor_THz": 65.0, "log10_of_the_rate_per_second": {"r²SCAN": 2.7, "HSE06": 2.5, "DD-PBE0": 2.3, "HISS": 0.9, "HSE06, relaxed": 2.6}, "range_in_decades": 1.8, "H's_rate_over_D's": 1.7}}}], "notes": ["1 of the lowest hops didn't hold at the full cutoff."]}], "note_on_the_runs": "A run of rough relaxations has up to four, with the time of all and the steps of the longest.", "run_times": ["rough r²SCAN relaxations of a search, in our DFT code, 9 runs (180 atoms): 381 to 676 s each on 8 vCPUs (AMD EPYC).", "rough r²SCAN bands, with their saddles and descents, in our DFT code, 23 runs (180 atoms): 613 to 2,801 s each on 8 vCPUs (AMD EPYC, Intel Xeon).", "r²SCAN saddle search and single point, in our DFT code, 4 runs (180 atoms): 344 to 509 s each on 8 vCPUs (AMD EPYC).", "single points in HSE06, DD-PBE0, HISS, with the search for lower states, in our DFT code, 6 runs (180 atoms): 39 to 106 s each on one H200.", "HSE06 saddle search and single point, in our DFT code, 3 runs (180 atoms): 31 to 35 s each on one H200.", "r²SCAN relaxation and single point, in our DFT code, 3 runs (180 atoms): 354 to 657 s each on 8 vCPUs (AMD EPYC).", "HSE06 relaxation and single point, in our DFT code, 3 runs (180 atoms): 21 to 31 s each on one H200.", "the whole cell's rough r²SCAN force constants, by finite differences, in our DFT code, 4 runs (180 atoms): 182 to 230 s each on one H200."]}